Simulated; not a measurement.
{"material": "P6₃/mmc Zr₂N₂S(0001) on C2/m BaBiO₃(20-1)", "family": "junctions of semiconductors and insulators", "design": {"substrate": "BaBiO3", "film": "Zr2N2S", "fit": 1}, "method": "One abrupt interface between two stoichiometric slabs in vacuum, at 0 K, with the film strained to the substrate. Indices are on the axes of each space group's standard setting. Each crystal was relaxed beforehand in r²SCAN+rVV10 in VASP. The learned potential PET-MAD ranked its faces and endings, and with D3 chose the arrangement, and but for magnetic metals and some other magnets set the film's thinning and inner displacements and each slab's far face, which DFT holds as they are. r²SCAN+rVV10 in our DFT code (PAW, 480 eV, dipole correction) relaxed up to 6 Å on each side of the interface, and the same atoms of each slab alone, for up to three pairs of endings. The values are those of the pair with the highest work of separation less the cost of its two cuts, which is the potential's less what the bare slabs gain in DFT. Band edges are those of the unstrained bulk crystals in HSE06, plus any spin–orbit shift from r²SCAN in VASP, lined up by the atoms' potentials in each slab's middle, and followed to the interface along any field there.", "check_against_measurements": {"summary": "The valence offsets were compared with published measurements on 103 pairs, whatever face was measured, and the conduction offsets on 40, many of them derived from measured gaps. They were 0.91 and 0.93 eV off (root mean square). Half of the valence offsets were within 0.38 eV, but 19 missed by over 1 eV, and the worst by 3.9 eV. Sorted afterwards, those with a face that is said to be made neutral by a partly filled plane, or with a warning of a field, did no better than predicting no change, and those with a gap of over 6 eV were about 1.2 eV off. The work and the dipole are unchecked. About a fifth of the library was added after this comparison: most of its magnets, ordered alloys and semimetals, every crystal of over 24 atoms, and those with Pr, Nd or a noble gas.", "properties": {"valence offset": {"bar": "missed, with a mean error in a change of 0.92 eV, against a bar of 0.35 and 1.76 for predicting no change", "least_change_taken_as_resolved": "0.95 eV"}, "conduction offset": {"bar": "missed, with a mean error in a change of 0.70 eV, against a bar of 0.35 and 1.42 for predicting no change", "least_change_taken_as_resolved": "0.95 eV"}}}, "known_limit": "Our DFT code often warns that a k-mesh, which is shifted off Γ, lacks the crystal's symmetry. For 107 bulk crystals with that warning, the HSE06 gaps were within 0.1 eV of VASP's. Its effect on the slabs is untested.", "warnings": ["Spin–orbit coupling may close or invert BaBiO₃'s gap, which these edges don't allow for, so they may be out by a few tenths of an eV.", "Nothing tests how far the two crystals would react in time, or whether this interface could be grown. Other faces, endings or oxygen contents can give very different values."], "caution": "Some of these results are doubtful; see the notes after them.", "substrate": {"formula": "BaBiO3", "space_group": "C2/m", "lattice_lengths_A": [10.615, 6.133, 6.196], "face": "(20-1)", "cells_in_the_ending": 2, "outer_planes_before_relaxing": "Bi, Ba₂O₄ at 1.1 Å, O₂ at 1.7 Å, Bi₂ at 2.5 Å", "on_the_relaxed_bare_face": "each element's outermost atom lies at a depth of 0.0 Å for Bi, 0.7 Å for O and 1.1 Å for Ba", "hse06_gap_eV": 0.59, "r2scan_rvv10_gap_without_spin_orbit_coupling_eV": 0.24, "spin_orbit_coupling_included": true, "bare_ionisation_energy_eV": 3.77, "bare_electron_affinity_eV": 3.18}, "film": {"formula": "Zr2N2S", "space_group": "P6_3/mmc", "lattice_lengths_A": [3.612, 3.612, 12.842], "face": "(0001)", "cells_in_the_ending": 1, "outer_planes_before_relaxing": "N, Zr at 0.4 Å, S at 2.3 Å", "on_the_relaxed_bare_face": "each element's outermost atom lies at a depth of 0.0 Å for N, 0.5 Å for Zr and 2.4 Å for S", "note": "The lattice lengths are the unstrained crystal's, and the bare levels the strained film's.", "hse06_gap_eV": 1.43, "r2scan_rvv10_gap_without_spin_orbit_coupling_eV": 0.88, "spin_orbit_coupling_included": true, "bare_ionisation_energy_eV": 5.77, "bare_electron_affinity_eV": 4.34}, "fit": "6 cells of Zr₂N₂S(0001) on 2 of BaBiO₃(20-1), with [1-100] along [1-12], in 65.5 Å² and 220 atoms; the film is strained by −1.5% and −2.0% in the plane and +1.4% along its normal", "values": {"valence_offset_eV": 0.68, "conduction_offset_eV": 1.52, "work_of_separation_J_per_m2": 0.86, "shortest_distance_across_A": 1.98, "interface_dipole_eV": 2.68, "alignment": "a broken gap (type III), with the lower conduction edge in BaBiO₃ and the higher valence edge in Zr₂N₂S"}, "standard_errors": {"work_of_separation_J_per_m2": 0.03, "valence_offset_eV": 0.23, "conduction_offset_eV": 0.23, "interface_dipole_eV": 0.32}, "definitions": {"valence_offset_eV": "The film's valence edge less the substrate's.", "conduction_offset_eV": "The film's conduction edge less the substrate's.", "work_of_separation_J_per_m2": "The energy to part the interface into two relaxed slabs, with the film still strained.", "shortest_distance_across_A": "The shortest distance between an atom of the substrate and one of the film.", "interface_dipole_eV": "How far joining raises the film's levels against the substrate's, from where a common vacuum level puts them.", "standard_errors": "Rough allowances for tied endings, a field in a slab, charge in r²SCAN's bands or a semimetal's gap on the k-mesh. They aren't statistical, and leave out the method's own error."}, "search": ["the learned potential PET-MAD, with D3's dispersion, relaxed 32 placings of 2 pairs of endings, and has a work of separation of 1.02 J/m² for this one", "BaBiO₃(20-1) is made neutral by a partly filled outer plane, and ends, before relaxing and in 2 cells of its face, in Bi, Ba₂O₄ at 1.1 Å, O₂ at 1.7 Å, Bi₂ at 2.5 Å", "Zr₂N₂S ends, before relaxing and in one cell of its face, in N, Zr at 0.4 Å, S at 2.3 Å"], "other_endings": ["in the same DFT with BaBiO₃ ending in Bi, O₂ at 0.8 Å, Ba₂O₄ at 1.4 Å, Bi₂ at 2.5 Å, which ranks 0.07 J/m² behind: valence offset +0.45 eV, conduction offset +1.30 eV, dipole +2.17 eV and work of separation 0.81 J/m², with a bare ionisation energy of 4.05 eV for BaBiO₃ and Zr–O nearest across (its joined cell's furthest atom, of Zr, moved 1.04 Å; less sure, for charge in r²SCAN's own bands and the start of a reaction or of mixing)", "another pair of endings ties with the first, in this ranking or in the potential's alone, so its values could have come first"], "bonding": "shortest distance across 1.98 Å (Zr–O, the film's atom first); contacts within 1.17 times their covalent radii and 0.7 Å of both atoms' shortest: Zr–O 3.1 per nm² at 1.98–2.18 Å, N–Bi 1.5 per nm² at 2.41 Å, N–Ba 3.1 per nm² at 2.87–3.02 Å, Zr–Bi 1.5 per nm² at 3.07 Å, Zr–Ba 1.5 per nm² at 3.66 Å", "structure": {"cell_A": [[-3.067, 5.337, 0.0], [-9.2, -5.337, 0.0], [0.0, 0.0, 64.8]], "symbols": "Bi O O O O Ba Ba O O Bi Bi O O Ba Ba O O O O Bi Bi O O O O Ba Ba O O Bi Bi O O Ba Ba O O O O Bi Bi O O O O Ba Ba O O Bi Bi O O Ba Ba O O O O Bi Bi O O O O Ba Ba O O Bi Bi O O Ba Ba O O O O Bi Bi O O O O Ba Ba O O Bi Bi O O Ba Ba O O O O Bi N Zr S Zr N N Zr S Zr N N Zr S Zr N N Zr S Zr N N Zr S Zr N N Zr S Zr N N Zr S Zr N N Zr S Zr N N Zr S Zr N N Zr S Zr N N Zr S Zr N N Zr S Zr N N Zr S Zr N N Zr S Zr N N Zr S Zr N N Zr S Zr N N Zr S Zr N N Zr S Zr N N Zr S Zr N N Zr S Zr N N Zr S Zr N N Zr S Zr N N Zr S Zr N N Zr S Zr N", "substrate_atoms": 100, "positions_from_the_learned_potential_A": [[-6.1, -3.35, 6.87], [-4.82, 0.88, 7.75], [-8.08, 0.56, 7.94], [-7.88, -4.11, 7.53], [-1.65, 1.18, 8.19], [-9.76, -1.73, 7.92], [-2.96, -1.12, 8.0], [-5.9, -1.84, 8.26], [-3.19, 3.9, 8.18], [-6.18, 0.28, 9.08], [-9.23, -4.98, 9.14], [-6.24, 2.25, 9.92], [-8.96, -3.11, 10.09], [-3.22, 2.1, 10.22], [-6.1, -3.31, 10.48], [-7.44, -0.43, 10.57], [-4.58, -0.28, 10.44], [-1.37, -0.37, 10.63], [-10.65, -0.36, 10.27], [-3.06, -1.48, 11.65], [-9.2, -1.55, 11.66], [-1.58, 2.6, 12.76], [-4.55, 2.6, 12.76], [-7.71, 2.6, 12.76], [-7.62, -2.74, 12.76], [-6.13, 0.28, 12.88], [-9.2, -5.05, 12.88], [-3.07, 0.06, 13.33], [-9.2, 0.06, 13.33], [-3.07, 2.02, 14.17], [-6.13, -3.32, 14.17], [-3.07, 3.97, 15.01], [-6.13, -1.37, 15.01], [-9.2, -1.59, 15.45], [-3.07, -1.59, 15.45], [-4.55, 1.43, 15.57], [-1.58, 1.43, 15.57], [-7.62, -3.91, 15.57], [-7.71, 1.43, 15.57], [-9.2, -5.13, 16.68], [-6.13, 0.2, 16.68], [-7.71, -1.03, 17.79], [-10.69, -1.03, 17.79], [-4.65, 4.31, 17.79], [-4.55, -1.03, 17.79], [-3.07, 2.0, 17.91], [-6.13, -3.34, 17.91], [-9.2, -3.57, 18.35], [-6.13, 1.77, 18.35], [-9.2, -1.61, 19.19], [-3.07, -1.61, 19.19], [-9.2, 0.35, 20.03], [-3.07, 0.35, 20.03], [-6.13, 0.12, 20.48], [-9.2, -5.22, 20.48], [-10.69, -2.19, 20.59], [-7.71, -2.19, 20.59], [-4.55, -2.19, 20.59], [-4.65, 3.14, 20.59], [-6.13, -3.42, 21.7], [-3.07, 1.91, 21.7], [-4.65, 0.69, 22.81], [-7.62, 0.69, 22.81], [-10.78, 0.69, 22.81], [-1.49, 0.69, 22.81], [-9.2, -1.63, 22.93], [-3.07, -1.63, 22.93], [-6.13, -1.85, 23.38], [-3.07, 3.48, 23.38], [-6.13, 0.1, 24.22], [-9.2, -5.24, 24.22], [-6.13, 2.06, 25.05], [-9.2, -3.28, 25.05], [-3.07, 1.83, 25.5], [-6.13, -3.5, 25.5], [-7.62, -0.48, 25.62], [-4.65, -0.48, 25.62], [-1.49, -0.48, 25.62], [-10.78, -0.48, 25.62], [-3.11, -1.7, 26.73], [-9.24, -1.71, 26.75], [-1.72, 2.46, 27.68], [-4.73, 2.45, 28.12], [-7.94, 2.4, 27.62], [-7.79, -2.83, 28.42], [-6.14, 0.1, 27.84], [-9.16, -5.26, 28.11], [-3.33, -0.07, 28.34], [-9.33, -0.08, 28.62], [-3.04, 1.82, 29.2], [-5.99, -3.45, 29.32], [-2.98, 3.66, 30.12], [-5.53, -1.48, 29.99], [-9.55, -1.99, 30.61], [-2.65, -1.45, 30.61], [-4.47, 0.9, 31.47], [-1.47, 1.01, 30.24], [-7.06, -4.0, 31.17], [-7.1, 1.42, 30.14], [-6.38, -0.1, 31.41], [-10.23, -2.41, 57.93], [-9.2, -0.63, 57.36], [-8.18, -2.41, 55.48], [-9.2, -0.63, 53.58], [-10.22, -2.41, 53.12], [-9.2, -0.63, 51.37], [-10.22, -2.41, 50.9], [-8.18, -2.41, 48.99], [-10.22, -2.41, 47.08], [-9.21, -0.63, 46.61], [-10.22, -2.41, 44.86], [-9.2, -0.63, 44.39], [-8.18, -2.41, 42.48], [-9.2, -0.63, 40.57], [-10.22, -2.41, 40.1], [-9.21, -0.62, 38.38], [-10.23, -2.4, 37.89], [-8.2, -2.4, 36.05], [-10.21, -2.43, 34.22], [-9.17, -0.74, 33.4], [-4.09, 1.15, 57.93], [-3.07, 2.93, 57.36], [-2.05, 1.15, 55.48], [-3.07, 2.93, 53.58], [-4.09, 1.15, 53.12], [-3.07, 2.93, 51.37], [-4.09, 1.15, 50.9], [-2.05, 1.15, 48.99], [-4.09, 1.15, 47.08], [-3.07, 2.93, 46.61], [-4.09, 1.15, 44.86], [-3.07, 2.93, 44.39], [-2.05, 1.15, 42.48], [-3.07, 2.93, 40.57], [-4.09, 1.15, 40.1], [-3.08, 2.92, 38.37], [-4.09, 1.15, 37.88], [-2.04, 1.13, 35.97], [-4.04, 1.14, 33.49], [-3.0, 2.97, 33.47], [-4.09, 4.71, 57.93], [-9.2, -4.19, 57.36], [-11.25, -0.63, 55.48], [-9.2, -4.19, 53.58], [-4.09, 4.71, 53.12], [-9.2, -4.19, 51.37], [-4.09, 4.71, 50.9], [-11.25, -0.63, 48.99], [-4.09, 4.71, 47.08], [-9.21, -4.19, 46.61], [-4.09, 4.71, 44.86], [-9.2, -4.19, 44.39], [-11.24, -0.63, 42.48], [-9.2, -4.19, 40.57], [-4.09, 4.71, 40.1], [-9.21, -4.19, 38.37], [-4.08, 4.7, 37.88], [-11.25, -0.65, 36.02], [-4.02, 4.72, 34.17], [-9.23, -4.15, 33.45], [-7.16, -0.63, 57.93], [-6.14, 1.15, 57.36], [-5.11, -0.63, 55.48], [-6.14, 1.15, 53.58], [-7.15, -0.63, 53.12], [-6.14, 1.15, 51.37], [-7.16, -0.63, 50.9], [-5.11, -0.63, 48.99], [-7.16, -0.63, 47.08], [-6.14, 1.15, 46.61], [-7.16, -0.63, 44.86], [-6.14, 1.15, 44.39], [-5.11, -0.63, 42.48], [-6.13, 1.15, 40.57], [-7.15, -0.63, 40.1], [-6.13, 1.15, 38.38], [-7.16, -0.62, 37.9], [-5.1, -0.62, 36.02], [-7.22, -0.67, 34.31], [-6.24, 1.15, 33.61], [-7.16, 2.93, 57.93], [-3.07, -0.63, 57.36], [-5.11, 2.93, 55.48], [-3.07, -0.63, 53.58], [-7.15, 2.93, 53.12], [-3.07, -0.63, 51.37], [-7.16, 2.93, 50.9], [-5.11, 2.93, 48.99], [-7.16, 2.93, 47.08], [-3.07, -0.63, 46.61], [-7.16, 2.93, 44.86], [-3.07, -0.63, 44.39], [-5.11, 2.93, 42.48], [-3.07, -0.63, 40.57], [-7.15, 2.93, 40.1], [-3.07, -0.62, 38.37], [-7.15, 2.93, 37.89], [-5.09, 2.93, 36.01], [-7.16, 2.94, 34.26], [-2.97, -0.75, 33.46], [-10.23, 1.15, 57.93], [-6.14, -2.41, 57.36], [-8.18, 1.15, 55.48], [-6.14, -2.41, 53.58], [-10.22, 1.15, 53.12], [-6.14, -2.41, 51.37], [-10.22, 1.15, 50.9], [-8.18, 1.15, 48.99], [-10.22, 1.15, 47.08], [-6.14, -2.41, 46.61], [-10.22, 1.15, 44.86], [-6.14, -2.41, 44.39], [-8.18, 1.15, 42.48], [-6.13, -2.41, 40.57], [-10.22, 1.15, 40.1], [-6.14, -2.41, 38.37], [-10.23, 1.15, 37.87], [-8.19, 1.15, 36.05], [-10.18, 1.19, 33.11], [-6.1, -2.3, 33.54]], "relaxed_positions_A": [[-6.1, -3.35, 6.87], [-4.82, 0.88, 7.75], [-8.08, 0.56, 7.94], [-7.88, -4.11, 7.53], [-1.65, 1.18, 8.19], [-9.76, -1.73, 7.92], [-2.96, -1.12, 8.0], [-5.9, -1.84, 8.26], [-3.19, 3.9, 8.18], [-6.18, 0.28, 9.08], [-9.23, -4.98, 9.14], [-6.24, 2.25, 9.92], [-8.96, -3.11, 10.09], [-3.22, 2.1, 10.22], [-6.1, -3.31, 10.48], [-7.44, -0.43, 10.57], [-4.58, -0.28, 10.44], [-1.37, -0.37, 10.63], [-10.65, -0.36, 10.27], [-3.06, -1.48, 11.65], [-9.2, -1.55, 11.66], [-1.58, 2.6, 12.76], [-4.55, 2.6, 12.76], [-7.71, 2.6, 12.76], [-7.62, -2.74, 12.76], [-6.13, 0.28, 12.88], [-9.2, -5.05, 12.88], [-3.07, 0.06, 13.33], [-9.2, 0.06, 13.33], [-3.07, 2.02, 14.17], [-6.13, -3.32, 14.17], [-3.07, 3.97, 15.01], [-6.13, -1.37, 15.01], [-9.2, -1.59, 15.45], [-3.07, -1.59, 15.45], [-4.55, 1.43, 15.57], [-1.58, 1.43, 15.57], [-7.62, -3.91, 15.57], [-7.71, 1.43, 15.57], [-9.2, -5.13, 16.68], [-6.13, 0.2, 16.68], [-7.71, -1.03, 17.79], [-10.69, -1.03, 17.79], [-4.65, 4.31, 17.79], [-4.55, -1.03, 17.79], [-3.07, 2.0, 17.91], [-6.13, -3.34, 17.91], [-9.2, -3.57, 18.35], [-6.13, 1.77, 18.35], [-9.2, -1.61, 19.19], [-3.07, -1.61, 19.19], [-9.2, 0.35, 20.03], [-3.07, 0.35, 20.03], [-6.13, 0.12, 20.48], [-9.2, -5.22, 20.48], [-10.69, -2.19, 20.59], [-7.71, -2.19, 20.59], [-4.55, -2.19, 20.59], [-4.65, 3.14, 20.59], [-6.13, -3.42, 21.7], [-3.07, 1.91, 21.7], [-4.65, 0.69, 22.81], [-7.62, 0.69, 22.81], [-10.78, 0.69, 22.81], [-1.49, 0.69, 22.81], [-9.2, -1.63, 22.93], [-3.07, -1.63, 22.93], [-6.13, -1.85, 23.38], [-3.07, 3.48, 23.38], [-6.13, 0.1, 24.22], [-9.2, -5.24, 24.22], [-6.13, 2.06, 25.05], [-9.2, -3.28, 25.05], [-3.07, 1.83, 25.5], [-6.13, -3.5, 25.5], [-7.62, -0.48, 25.62], [-4.65, -0.48, 25.62], [-1.49, -0.48, 25.62], [-10.78, -0.48, 25.62], [-3.12, -1.71, 26.76], [-9.24, -1.7, 26.78], [-1.72, 2.5, 27.69], [-4.7, 2.45, 28.04], [-7.91, 2.42, 27.58], [-7.76, -2.84, 28.35], [-6.14, 0.09, 27.84], [-9.18, -5.26, 28.1], [-3.31, -0.07, 28.3], [-9.29, -0.07, 28.57], [-3.04, 1.83, 29.21], [-5.97, -3.43, 29.32], [-3.0, 3.66, 30.1], [-5.54, -1.48, 29.95], [-9.51, -1.97, 30.61], [-2.67, -1.43, 30.65], [-4.42, 0.91, 31.47], [-1.45, 1.03, 30.19], [-7.05, -4.03, 31.13], [-7.06, 1.45, 30.08], [-6.34, -0.02, 31.42], [-10.23, -2.4, 57.92], [-9.21, -0.62, 57.35], [-8.18, -2.41, 55.46], [-9.21, -0.62, 53.56], [-10.22, -2.4, 53.1], [-9.21, -0.63, 51.35], [-10.23, -2.4, 50.88], [-8.18, -2.41, 48.97], [-10.23, -2.41, 47.06], [-9.21, -0.63, 46.59], [-10.22, -2.41, 44.84], [-9.2, -0.63, 44.37], [-8.18, -2.41, 42.46], [-9.2, -0.63, 40.55], [-10.22, -2.4, 40.08], [-9.22, -0.62, 38.35], [-10.23, -2.39, 37.87], [-8.2, -2.4, 36.0], [-10.22, -2.43, 34.17], [-9.16, -0.74, 33.34], [-4.09, 1.15, 57.92], [-3.07, 2.93, 57.35], [-2.05, 1.15, 55.46], [-3.07, 2.93, 53.56], [-4.09, 1.15, 53.1], [-3.07, 2.93, 51.35], [-4.09, 1.15, 50.88], [-2.05, 1.15, 48.97], [-4.09, 1.15, 47.06], [-3.07, 2.93, 46.59], [-4.09, 1.15, 44.84], [-3.07, 2.93, 44.37], [-2.05, 1.15, 42.46], [-3.07, 2.93, 40.55], [-4.09, 1.15, 40.08], [-3.08, 2.92, 38.34], [-4.09, 1.15, 37.86], [-2.07, 1.13, 35.89], [-4.04, 1.15, 33.6], [-3.01, 2.98, 33.43], [-4.09, 4.71, 57.92], [-9.21, -4.18, 57.35], [-11.25, -0.63, 55.46], [-9.21, -4.18, 53.56], [-4.09, 4.71, 53.1], [-9.21, -4.18, 51.35], [-4.09, 4.71, 50.88], [-11.25, -0.63, 48.97], [-4.09, 4.71, 47.06], [-9.21, -4.19, 46.59], [-4.09, 4.71, 44.84], [-9.2, -4.19, 44.37], [-11.25, -0.63, 42.46], [-9.2, -4.18, 40.55], [-4.09, 4.71, 40.08], [-9.22, -4.18, 38.32], [-4.08, 4.7, 37.86], [-11.24, -0.62, 35.96], [-4.02, 4.73, 34.11], [-9.23, -4.14, 33.39], [-7.16, -0.62, 57.92], [-6.14, 1.15, 57.35], [-5.12, -0.63, 55.46], [-6.14, 1.15, 53.56], [-7.16, -0.63, 53.1], [-6.14, 1.15, 51.35], [-7.16, -0.63, 50.88], [-5.12, -0.63, 48.97], [-7.16, -0.63, 47.06], [-6.14, 1.15, 46.59], [-7.16, -0.63, 44.84], [-6.14, 1.15, 44.37], [-5.11, -0.63, 42.46], [-6.14, 1.15, 40.55], [-7.16, -0.63, 40.08], [-6.13, 1.16, 38.34], [-7.17, -0.62, 37.89], [-5.09, -0.59, 35.94], [-7.25, -0.68, 34.28], [-6.26, 1.15, 33.53], [-7.16, 2.93, 57.92], [-3.07, -0.62, 57.35], [-5.12, 2.93, 55.46], [-3.07, -0.62, 53.56], [-7.16, 2.93, 53.1], [-3.07, -0.63, 51.35], [-7.16, 2.93, 50.88], [-5.12, 2.93, 48.97], [-7.16, 2.93, 47.06], [-3.07, -0.63, 46.59], [-7.16, 2.93, 44.84], [-3.07, -0.63, 44.37], [-5.11, 2.93, 42.46], [-3.07, -0.63, 40.55], [-7.16, 2.93, 40.08], [-3.07, -0.63, 38.33], [-7.16, 2.93, 37.87], [-5.08, 2.9, 35.93], [-7.17, 2.95, 34.21], [-2.98, -0.74, 33.43], [-10.23, 1.15, 57.92], [-6.14, -2.4, 57.35], [-8.18, 1.15, 55.46], [-6.14, -2.4, 53.56], [-10.22, 1.15, 53.1], [-6.14, -2.4, 51.35], [-10.23, 1.15, 50.88], [-8.18, 1.15, 48.97], [-10.23, 1.15, 47.06], [-6.14, -2.41, 46.59], [-10.22, 1.15, 44.84], [-6.14, -2.41, 44.37], [-8.18, 1.15, 42.46], [-6.14, -2.4, 40.55], [-10.22, 1.15, 40.08], [-6.14, -2.4, 38.33], [-10.23, 1.16, 37.85], [-8.21, 1.16, 35.99], [-10.19, 1.19, 33.1], [-6.1, -2.29, 33.47]], "largest_force_eV_per_A": 0.021}, "notes_on_the_results": {"warnings": ["BaBiO₃'s bare levels, and so the dipole, are those of its partly filled plane, and may be far from a real surface's. So may the line-up, where the crystals hardly bond.", "In r²SCAN's narrower gaps the two crystals' bands overlap, so charge that passes between them may make the offsets too small.", "The crystals have begun to react or mix, and the values include that. These atoms have lost at least half of their shortest bonds to their own crystal, and are bonded to the other: 1 O of BaBiO₃ (from Bi to Zr)."]}, "run_times": ["structure search with the learned potential PET-MAD and D3 (220 atoms): 702 s on 16 vCPUs (AMD EPYC).", "r²SCAN+rVV10 potentials and edges of a bulk crystal in our DFT code, 2 runs (10 atoms): 6 to 8 s each on 16 vCPUs (AMD EPYC, Intel Xeon).", "HSE06 band edges of a bulk crystal in our DFT code, 2 runs (10 atoms): 9 to 16 s each on 16 vCPUs (AMD EPYC).", "r²SCAN+rVV10 relaxation of a slab in our DFT code, 6 runs (100 to 220 atoms): 114 to 3,753 s each on 16 vCPUs (Intel Xeon).", "r²SCAN+rVV10 single point of a slab in our DFT code, 5 runs (100 to 220 atoms): 36 to 483 s each on 16 vCPUs (AMD EPYC, Intel Xeon)."]}